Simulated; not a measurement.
{"formula": "RaLa2PdO5", "space_group": "P4/mbm", "property": "orbital make-up of the electronic states", "method": {"name": "r²SCAN, with Löwdin's projections of the states", "program": "our DFT code", "known_error": "In our tests on 61 crystals, our DFT code and VASP agreed within 0.05 eV on a centre and 1 point on a share nine times in ten, but another choice of orbitals often changes a share by 10 to 60% of itself, and typically moves a centre by 0.1 eV, or by 0.3 for an early metal's d and 0.7 for a metal's p."}, "notes": ["Our DFT code projects the states on free atoms' orbitals, made orthogonal by Löwdin's method, and our own script averages over energy, so counts and shares are approximate.", "A shell's centre is the mean energy of the middle 80% of its filled states, over all its element's atoms, and its marks are the means around their 10% and 90% points. Its count includes its share of the bonds, so a formally empty shell has one too.", "What a shell has below the lowest energy that is counted, as in the 2s bands of N, O and F, is left out, so its count can be short.", "Energies are from the valence-band top, and states are counted down to −12 eV. A shell may have gaps between its marks, so its centre is a mean and needn't be a level. Weight in a distant band can pull a mark far out, and the centre too.", "The shares of the highest filled and the lowest empty state are means over any states that are degenerate with them. Those within 0.3 eV can differ, since a flatter band nearby can outweigh that state.", "The rest of the states lies in shells that aren't named, such as most elements' outer s, or in no orbital, as between the atoms. Most metals' empty p shells aren't projected on, so their neighbours' counts and shares take in part of that weight.", "The empty d shell of Ra is projected on for the shares, and not for the counts.", "The d shells of Ra and La are wide enough to take in part of the neighbours' states, so their weight in the filled states can be too high.", "The f shell of La is empty in the free atom, so its count is mixed in from other states, and its weight in the filled states depends much on the projection.", "r²SCAN puts the empty f levels of La too low, so their share of the lowest empty states can be too high.", "The values leave out spin–orbit coupling.", "The remaining notes are on the crystal's structure and ground state.", "Nearly all the compounds of Ra from which the hull is built are copies of like elements' compounds, so a missing competing phase is likelier than usual.", "In our tests on compounds of Rh, Ir, Pd, Pt or Au with oxygen or a halogen, the gap in r²SCAN was typically 30 to 50% narrower than HSE06's, which may itself be too wide."], "values": {"filled_shells": {"La 5d": {"electrons_per_atom": 1.2, "centre_eV": -2.67, "lower_mark_eV": -4.9, "upper_mark_eV": -0.9}, "La 4f": {"electrons_per_atom": 0.2, "centre_eV": -1.72, "lower_mark_eV": -3.7, "upper_mark_eV": -0.3}, "Pd 4d": {"electrons_per_atom": 8.5, "centre_eV": -2.16, "lower_mark_eV": -4.6, "upper_mark_eV": -0.2}, "O 2p": {"electrons_per_atom": 4.9, "centre_eV": -2.23, "lower_mark_eV": -4.3, "upper_mark_eV": -0.5}}, "shares_within_0.3_eV_of_the_valence_band_top_percent": {"O 2p": 49, "Pd 4d": 44, "La 5d": 2, "La 4f": 1, "Ra 6d": 1, "the rest": 2}, "shares_within_0.3_eV_of_the_conduction_band_bottom_percent": {"Pd 4d": 45, "O 2p": 34, "La 5d": 8, "La 4f": 4, "the rest": 9}, "shares_of_the_highest_filled_state_percent": {"Pd 4d": 52, "O 2p": 41, "Ra 6d": 5, "La 5d": 1, "the rest": 1}, "shares_of_the_lowest_empty_state_percent": {"Pd 4d": 43, "O 2p": 33, "La 5d": 11, "La 4f": 3, "Ra 6d": 1, "the rest": 9}}, "structure": {"cell": {"a": 6.926, "c": 5.981}, "sites": [["Ra", "2a", 0, 0, 0], ["La", "4h", 0.1752, 0.6752, 0.5], ["Pd", "2d", 0, 0.5, 0], ["O", "2b", 0, 0, 0.5], ["O", "8k", 0.3603, 0.8603, 0.2474]], "relaxed_in": "r²SCAN", "starting_structure": "a guess, made by putting other elements into another crystal's structure, with its cell estimated from like compounds, by learned potentials and a fit to DFT's volumes"}, "ground_state": {"method": "r²SCAN", "program": "our DFT code", "energy_above_hull_meV_per_atom": 0, "magnetic_order": "none"}, "run_times": {"this_property": ["Our DFT code, r²SCAN single point with density of states, 2 runs (18 atoms, 80 k-points, 640-point k-mesh for the density of states): 36 to 46 s each on 16 vCPUs (Intel Xeon).", "Of these, the runs added for the analysis of the shells (methods run: r²SCAN) used 12 vCPU-minutes.", "Of these, the runs added for the analysis of the band edges (methods run: r²SCAN) used 9.6 vCPU-minutes.", "A calculation may also rest on runs that weren't added for it."]}}